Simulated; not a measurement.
{"reaction": "MoO2Cl2 + BCl3 → MoO(BCl2O)Cl3", "what": "Addition in the gas: the B–Cl bond of BCl3 adds across Mo=O, with Cl going to Mo.", "about": "One reaction of two uncharged molecules in the gas. The first is a precursor for atomic layer or chemical vapour deposition, a fragment of one or the product of its earlier exchanges, and the other a co-reactant, etchant, by-product or radical that it may meet. Such reactions run where doses overlap, and are only analogues of those on a surface. The reaction was listed by rule, so the same pair may react faster in another way, and its molecules may never have been made. Each is taken as a monomer, though some, such as BH3 and many of Al's, dimerise. Formulas show which atoms are joined, and no multiple bonds.", "method": {"program": "PySCF 2.15.1, in Gaussian basis sets with density fitting. Elements beyond Kr have scalar-relativistic core potentials, and lighter ones no relativity.", "search": "The learned potential OrbMol-v2 searched each molecule's shapes, conformers and spins. It sought the path from random guesses with the bonds half made, and by drawing the free molecules together, and followed each saddle down on both sides. Isomers of one complex are taken to interconvert freely.", "structures": "The lowest few forms of each molecule and the lowest path's saddles were relaxed in ωB97X-D3(BJ), in def2-TZVP with def2-SVP on C and H. So were that path's intermediates, and the reactants' complex and the deepest one where the potential binds them by over 34 kJ/mol, in one whole spin. That functional also gave the harmonic vibrations (by finite differences), the dipoles, the Mayer bond orders and the Hirshfeld charges, whose free atoms are spherical, spin-restricted Hartree–Fock ones.", "energies": "Single points on those structures in def2-TZVPD, with no counterpoise correction. ωB97M-V is the main method, and each molecule has the spin that is lowest in it. Open shells are unrestricted, and so is a singlet saddle, pair's complex or molecule with a partly filled d shell, where ωB97X-D3(BJ) finds that lower. Those states were tested for stability only in that functional, from which the others start. The d⁰ molecules of Cr, Ru and Os were tested too, unless a doubt says otherwise, but are taken as open shells only where all four functionals prefer that by 8 kJ/mol or more, since exact exchange favours it. Other singlet molecules are restricted and untested. r²SCAN has no exact exchange, and usually puts barriers too low. Spin–orbit coupling is left out, but for the levels of free O, OH and halogen atoms, which are from separate first-order PBE0 runs in our DFT code.", "CCSD(T)": "On restricted Hartree–Fock orbitals with a frozen core, in def2-TZVPP, plus MP2's change on going to def2-QZVPP. It isn't extrapolated to a complete basis. Transition metals' outer s and p shells, and the d shells of Ga to Br and In to I, are correlated in these valence bases with no counterpoise correction, which overbinds their saddles and complexes (by up to 26 kJ/mol, or 39%, in a few tests in MP2).", "thermal_terms": "Ideal gases at 1 bar, of rigid rotors with unscaled harmonic vibrations, each in one conformer. The entropy of modes under about 100 cm⁻¹ is damped by Grimme's formula. All the methods share these terms.", "rates": "Transition-state theory from the free reactants over each saddle, with Eckart's tunnelling. That is in series with their meeting, as hard spheres 5 Å across, and with the products' parting, by detailed balance with such a meeting (or for a single product, with its falling apart at kT/h). They're forward rates, in the limit of high pressure, with any complex in a steady state. An error of 10 kJ/mol changes one eightfold at 300 °C. The shared entropies' error can be tenfold too, and isn't in the spread."}, "known_errors": ["Against measurements on small molecules, ωB97M-V missed three of our five marks. Its reaction enthalpies are off by 7 kJ/mol on average (8%) in 27 cases with no transition metal, which passed, and by 20 (24%) in 14 with one, which missed. Its 16 rates of abstraction are off threefold on average, which passed. Its 12 other rates are off twentyfold, and their changes between like cases by 106%, which missed. The worst are its only two of transition metals: Ti(NMe2)4 with NH3 is ten million times too slow, for no known reason, and Fe(CO)4 with H2, which changes spin, 20,000 times too fast. Its 20 activation energies are off by 7 kJ/mol (42%), which missed. In that order CCSD(T), which lacks that Ti case, is off by 6%, 16%, elevenfold, eightfold and 21%. Four more cases have no calculated rate. Nearly all the rates are of silanes and germanes, and none is of Mo, W, Ru, Rh or Ir, nor of an exchange between centres, a silylation, an addition to an oxo or a transfer of O.", "In 47 random cases with a rate, most of them small, a separate search from other random starts gave one over ten times higher in 1 (2%), by 300,000 times, and over ten times lower in 2.", "DFT refines only the potential's lowest saddle for a stage, unless that fails. "], "molecules": {"MoO2Cl2": {"spin": "singlet", "charges_e": ["Mo +0.89"], "dipole_D": 1.02, "symmetry_number": 2}, "BCl3": {"spin": "singlet", "reacting_bonds": ["B–Cl 1.74 Å, order 1.33"], "charges_e": ["B +0.16"], "dipole_D": 0.0, "symmetry_number": 6}, "MoO(BCl2O)Cl3": {"spin": "singlet", "reacting_bonds": ["Mo–Cl 2.28 Å, order 1.11", "B–O 1.35 Å, order 1.28"], "charges_e": ["Mo +0.88", "B +0.20"], "dipole_D": 0.29, "symmetry_number": 1}}, "the_parted_bond_in_the_product": "B–Cl 3.40 Å, order 0.00", "reaction_enthalpy_at_298_K_kJ_mol": {"ωB97M-V": -39.5, "PW6B95-D3(BJ)": -50.4, "PBE0-D3(BJ)": -47.0, "r²SCAN-D4": -53.6, "CCSD(T)": -29.5, "range": "24.1 kJ/mol, 55% of their mean size", "signs": "agree"}, "of_which_zero_point_kJ_mol": 4.9, "reaction_entropy_at_298_K_J_mol_K": -166.8, "ωB97M-V_reaction_free_energy_at_1_bar_kJ_mol": {"100 °C": 23.7, "200 °C": 41.6, "300 °C": 59.4, "400 °C": 77.2}, "paths": [{"whole_spin": "singlet", "tries": 192, "path": "The lowest found. A lower one may exist.", "stages": [{"saddle_between": "an intermediate with both the old and the new bonds and the product, by descents in DFT", "imaginary_mode_cm-1": "53i", "enthalpy_over_the_free_reactants_at_298_K_kJ_mol": {"ωB97M-V": 6.3, "PW6B95-D3(BJ)": -2.1, "PBE0-D3(BJ)": -4.5, "r²SCAN-D4": -5.8, "CCSD(T)": 8.0, "range": "13.8 kJ/mol, of values near zero", "signs": "differ"}, "of_which_zero_point_kJ_mol": 4.2, "entropy_at_298_K_J_mol_K": -183.6, "parting": ["B–Cl 2.00 Å, order 0.68"], "forming": ["Mo–Cl 2.55 Å, order 0.64", "B–O 1.48 Å, order 0.85"], "charge_on_the_first_reactants_atoms_e": 0.21, "structure_Å": "Mo 0.00 0.00 0.00; Cl -0.10 1.24 1.82; Cl -2.11 -0.71 -0.34; O 1.45 0.58 -0.88; O 0.60 -1.45 0.47; Cl 1.84 1.21 -3.49; B 1.26 1.66 -1.86; Cl 1.82 3.23 -1.21; Cl -0.73 1.61 -1.84"}]}], "rates": {"°C": [100, 200, 300, 400], "log10_rate_constant_cm3_per_molecule_and_s": {"ωB97M-V": [-16.9, -16.6, -16.3, -16.1], "PW6B95-D3(BJ)": [-15.8, -15.7, -15.6, -15.5], "PBE0-D3(BJ)": [-15.4, -15.4, -15.3, -15.3], "r²SCAN-D4": [-15.2, -15.3, -15.2, -15.2], "CCSD(T)": [-17.2, -16.8, -16.5, -16.2], "range": [2.0, 1.5, 1.3, 1.0]}, "ωB97M-V_log10_chance_per_collision": [-7.3, -7.0, -6.8, -6.6], "ωB97M-V_limited_at_300_°C_by": "a saddle", "ωB97M-V_tunnelling_factor_at_the_highest_saddle": [1.0, 1.0, 1.0, 1.0]}, "doubts": ["A single product has to lose its energy in collisions, so at a reactor's low pressure the rate can be far lower, or the product may fall apart in another way.", "Some of these results are doubtful; see the notes after them."], "notes_on_the_results": {"doubts": ["In DFT the singlet path stops at an intermediate, and the rest of the way wasn't followed, so a higher saddle may have been missed."]}, "run_times": ["search over shapes, conformers and spins, with the learned potential OrbMol-v2, 3 runs (4 to 9 atoms): 11 to 40 s each on 4 vCPUs (AMD EPYC).", "ωB97X-D3(BJ) relaxations and vibrations, and single points in four functionals, in PySCF (5 atoms): 182 s on 8 vCPUs (Intel Xeon).", "ωB97X-D3(BJ) relaxations and vibrations, and single points in four functionals, in PySCF (4 atoms): 66 s on 4 vCPUs (AMD EPYC).", "ωB97X-D3(BJ) relaxations and vibrations, and single points in four functionals, in PySCF (9 atoms): 1,085 s on 16 vCPUs (AMD EPYC).", "search for a reaction's path, with the learned potential OrbMol-v2, 2 runs (9 atoms): 146 to 349 s each on 16 vCPUs (AMD EPYC, Intel Xeon).", "ωB97X-D3(BJ) saddle search and vibrations, and single points in four functionals, in PySCF (9 atoms): 2,570 s on 16 vCPUs (Intel Xeon).", "CCSD(T) in a triple-zeta basis, and MP2 in that and a quadruple-zeta one, in PySCF, 2 runs (9 atoms): 4,333 to 4,471 s each on 16 vCPUs (AMD EPYC).", "CCSD(T) in a triple-zeta basis, and MP2 in that and a quadruple-zeta one, in PySCF (5 atoms): 304 s on 8 vCPUs (AMD EPYC).", "CCSD(T) in a triple-zeta basis, and MP2 in that and a quadruple-zeta one, in PySCF (4 atoms): 63 s on 4 vCPUs (AMD EPYC)."]}